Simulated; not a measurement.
{"material": "F-43m SiC(110) on Pmn2₁ Te₂SO₇(010)", "family": "junctions of semiconductors and insulators", "design": {"substrate": "Te2SO7", "film": "SiC", "fit": 1}, "method": "One abrupt interface between two stoichiometric slabs in vacuum, at 0 K, with the film strained to the substrate. Indices are on the axes of each space group's standard setting. Each crystal was relaxed beforehand in r²SCAN+rVV10 in VASP. The learned potential PET-MAD ranked its faces and endings, and with D3 chose the arrangement, and but for magnetic metals and some other magnets set the film's thinning and inner displacements and each slab's far face, which DFT holds as they are. r²SCAN+rVV10 in our DFT code (PAW, 480 eV, dipole correction) relaxed up to 6 Å on each side of the interface, and the same atoms of each slab alone, for up to three pairs of endings. The values are those of the pair with the highest work of separation less the cost of its two cuts, which is the potential's less what the bare slabs gain in DFT. Band edges are those of the unstrained bulk crystals in HSE06, plus any spin–orbit shift from r²SCAN in VASP, lined up by the atoms' potentials in each slab's middle, and followed to the interface along any field there.", "check_against_measurements": {"summary": "The valence offsets were compared with published measurements on 103 pairs, whatever face was measured, and the conduction offsets on 40, many of them derived from measured gaps. They were 0.91 and 0.93 eV off (root mean square). Half of the valence offsets were within 0.38 eV, but 19 missed by over 1 eV, and the worst by 3.9 eV. Sorted afterwards, those with a face that is said to be made neutral by a partly filled plane, or with a warning of a field, did no better than predicting no change, and those with a gap of over 6 eV were about 1.2 eV off. The work and the dipole are unchecked. About a fifth of the library was added after this comparison: most of its magnets, ordered alloys and semimetals, every crystal of over 24 atoms, and those with Pr, Nd or a noble gas.", "properties": {"valence offset": {"bar": "missed, with a mean error in a change of 0.92 eV, against a bar of 0.35 and 1.76 for predicting no change", "least_change_taken_as_resolved": "0.95 eV"}, "conduction offset": {"bar": "missed, with a mean error in a change of 0.70 eV, against a bar of 0.35 and 1.42 for predicting no change", "least_change_taken_as_resolved": "0.95 eV"}}}, "known_limit": "Our DFT code often warns that a k-mesh, which is shifted off Γ, lacks the crystal's symmetry. For 107 bulk crystals with that warning, the HSE06 gaps were within 0.1 eV of VASP's. Its effect on the slabs is untested.", "warnings": ["Nothing tests how far the two crystals would react in time, or whether this interface could be grown. Other faces, endings or oxygen contents can give very different values."], "caution": "Some of these results are doubtful; see the notes after them.", "substrate": {"formula": "Te2SO7", "space_group": "Pmn2_1", "lattice_lengths_A": [8.824, 6.931, 4.598], "face": "(010)", "cells_in_the_ending": 1, "outer_planes_before_relaxing": "O, SO₂ at 1.5 Å, O at 2.4 Å", "on_the_relaxed_bare_face": "each element's outermost atom lies at a depth of 0.0 Å for O, 1.3 Å for S and 3.2 Å for Te", "hse06_gap_eV": 4.83, "r2scan_rvv10_gap_without_spin_orbit_coupling_eV": 4.11, "spin_orbit_coupling_included": true, "bare_ionisation_energy_eV": 9.13, "bare_electron_affinity_eV": 4.3}, "film": {"formula": "SiC", "space_group": "F-43m", "lattice_lengths_A": [4.35, 4.35, 4.35], "face": "(110)", "cells_in_the_ending": 1, "outer_planes_before_relaxing": "SiC, SiC at 1.5 Å", "on_the_relaxed_bare_face": "each element's outermost atom lies at a depth of 0.0 Å for C and 0.2 Å for Si", "note": "The lattice lengths are the unstrained crystal's, and the bare levels the strained film's.", "hse06_gap_eV": 2.22, "r2scan_rvv10_gap_without_spin_orbit_coupling_eV": 1.68, "spin_orbit_coupling_included": false, "bare_ionisation_energy_eV": 6.75, "bare_electron_affinity_eV": 4.53}, "fit": "6 cells of SiC(110) on 2 of Te₂SO₇(010), with [001] along [100], in 81.1 Å² and 264 atoms; the film is strained by +1.4% and −0.4% in the plane and −0.3% along its normal", "values": {"valence_offset_eV": 2.35, "conduction_offset_eV": -0.25, "work_of_separation_J_per_m2": 0.37, "shortest_distance_across_A": 1.73, "interface_dipole_eV": -0.02, "alignment": "straddling (type I), with the lower conduction edge in SiC and the higher valence edge in SiC"}, "standard_errors": {}, "definitions": {"valence_offset_eV": "The film's valence edge less the substrate's.", "conduction_offset_eV": "The film's conduction edge less the substrate's.", "work_of_separation_J_per_m2": "The energy to part the interface into two relaxed slabs, with the film still strained.", "shortest_distance_across_A": "The shortest distance between an atom of the substrate and one of the film.", "interface_dipole_eV": "How far joining raises the film's levels against the substrate's, from where a common vacuum level puts them."}, "search": ["the learned potential PET-MAD, with D3's dispersion, relaxed 32 placings, and has a work of separation of 0.73 J/m² for this one", "Te₂SO₇ ends, before relaxing and in one cell of its face, in O, SO₂ at 1.5 Å, O at 2.4 Å", "SiC ends, before relaxing and in one cell of its face, in SiC, SiC at 1.5 Å"], "other_endings": [], "bonding": "shortest distance across 1.73 Å (Si–O, the film's atom first); contacts within 1.17 times their covalent radii and 0.7 Å of both atoms' shortest: Si–O 2.5 per nm² at 1.73–1.79 Å", "structure": {"cell_A": [[0.0, 8.824, 0.0], [-9.196, 0.0, 0.0], [0.0, 0.0, 56.0]], "symbols": "O S O O O Te Te O O O O O O Te Te O O O O S S O O O O Te Te O O O O O O Te Te O O O O S S O O O O Te Te O O O O O O Te Te O O O S O O S O O O Te Te O O O O O O Te Te O O O O S S O O O O Te Te O O O O O O Te Te O O O O S S O O O O Te Te O O O O O O Te Te O O O S O Si C Si C Si C Si C Si C Si C Si C Si C Si C Si C Si C Si C Si C Si C Si C Si C Si C Si C Si C Si C Si C Si C Si C Si C Si C Si C Si C Si C Si C Si C Si C Si C Si C Si C Si C Si C Si C Si C Si C Si C Si C Si C Si C Si C Si C Si C Si C Si C Si C Si C Si C Si C Si C Si C Si C Si C Si C Si C Si C Si C Si C Si C Si C Si C Si C Si C Si C Si C Si C Si C Si C Si C", "substrate_atoms": 120, "positions_from_the_learned_potential_A": [[-4.28, 4.42, 7.31], [-0.27, 4.42, 8.6], [-1.14, 3.19, 8.81], [-1.13, 5.64, 8.81], [-3.87, 4.41, 9.73], [-2.29, 2.67, 10.58], [-2.3, 6.15, 10.59], [-0.62, 1.97, 11.2], [-0.63, 6.86, 11.2], [-1.78, 4.41, 11.25], [-4.08, 8.82, 12.54], [-2.91, 2.4, 12.5], [-2.92, 6.41, 12.51], [-0.0, 1.78, 13.11], [-0.01, 7.05, 13.12], [-4.46, 4.41, 14.11], [-1.58, 0.0, 14.24], [-3.5, 1.22, 15.03], [-3.5, 7.6, 15.03], [-2.66, 0.0, 15.23], [-0.36, 4.41, 15.48], [-1.2, 3.19, 15.68], [-1.2, 5.63, 15.68], [-3.88, 4.41, 16.47], [-2.16, 0.0, 16.6], [-2.32, 2.64, 17.58], [-2.32, 6.18, 17.58], [-0.6, 2.09, 18.17], [-0.6, 6.73, 18.17], [-1.88, 4.41, 18.19], [-4.18, 0.0, 19.45], [-2.9, 2.32, 19.48], [-2.9, 6.5, 19.48], [-0.02, 1.77, 20.06], [-0.02, 7.06, 20.06], [-4.46, 4.41, 21.04], [-1.58, 0.0, 21.17], [-3.5, 1.22, 21.96], [-3.5, 7.6, 21.96], [-2.66, 0.0, 22.16], [-0.36, 4.41, 22.41], [-1.2, 3.19, 22.61], [-1.2, 5.63, 22.61], [-3.88, 4.41, 23.4], [-2.16, 0.0, 23.55], [-2.32, 2.64, 24.45], [-2.32, 6.19, 24.46], [-0.62, 2.03, 25.14], [-0.61, 6.79, 25.13], [-1.8, 4.41, 25.07], [-4.08, 8.82, 26.34], [-2.95, 2.43, 26.39], [-2.94, 6.4, 26.4], [-9.19, 1.79, 27.01], [-0.01, 7.02, 27.0], [-1.49, 0.03, 28.64], [-3.56, 1.27, 28.75], [-3.57, 7.62, 28.79], [-2.84, 0.04, 29.16], [-2.88, 0.11, 30.65], [-8.88, 4.42, 7.31], [-4.87, 4.42, 8.6], [-5.73, 3.19, 8.81], [-5.73, 5.64, 8.81], [-8.47, 4.41, 9.73], [-6.89, 2.67, 10.58], [-6.9, 6.15, 10.59], [-5.22, 1.97, 11.2], [-5.23, 6.86, 11.2], [-6.38, 4.41, 11.25], [-8.68, 8.82, 12.54], [-7.51, 2.4, 12.5], [-7.52, 6.41, 12.51], [-4.6, 1.78, 13.11], [-4.61, 7.05, 13.12], [-9.06, 4.41, 14.11], [-6.17, 0.0, 14.24], [-8.09, 1.22, 15.03], [-8.09, 7.6, 15.03], [-7.26, 0.0, 15.23], [-4.96, 4.41, 15.48], [-5.79, 3.19, 15.68], [-5.79, 5.63, 15.68], [-8.47, 4.41, 16.47], [-6.76, 0.0, 16.6], [-6.91, 2.64, 17.58], [-6.91, 6.18, 17.58], [-5.19, 2.09, 18.17], [-5.19, 6.73, 18.17], [-6.48, 4.41, 18.19], [-8.78, 0.0, 19.45], [-7.49, 2.32, 19.48], [-7.49, 6.5, 19.48], [-4.62, 1.77, 20.06], [-4.62, 7.06, 20.06], [-9.06, 4.41, 21.04], [-6.17, 0.0, 21.17], [-8.09, 1.22, 21.96], [-8.09, 7.6, 21.96], [-7.26, 0.0, 22.16], [-4.96, 4.41, 22.41], [-5.79, 3.19, 22.61], [-5.79, 5.63, 22.61], [-8.47, 4.41, 23.4], [-6.77, 0.0, 23.55], [-6.92, 2.64, 24.4], [-6.92, 6.17, 24.41], [-5.22, 2.0, 25.01], [-5.23, 6.81, 25.03], [-6.41, 4.4, 25.05], [-8.75, 8.81, 26.48], [-7.52, 2.41, 26.43], [-7.54, 6.37, 26.43], [-4.66, 1.76, 26.92], [-4.65, 7.06, 26.93], [-6.13, 8.81, 27.96], [-7.94, 1.18, 28.98], [-7.93, 7.56, 28.94], [-7.13, 8.79, 29.05], [-6.36, 8.78, 30.35], [-1.61, 1.09, 48.45], [-0.08, 0.26, 48.69], [-0.08, 7.93, 47.24], [-1.61, 2.45, 47.2], [-1.61, 1.31, 45.63], [-0.08, 0.21, 45.66], [-0.07, 7.94, 44.13], [-1.61, 2.42, 44.12], [-1.61, 1.31, 42.59], [-0.07, 0.21, 42.59], [-0.07, 7.93, 41.06], [-1.61, 2.42, 41.06], [-1.61, 1.31, 39.52], [-0.07, 0.21, 39.52], [-0.07, 7.93, 37.99], [-1.61, 2.42, 37.99], [-1.61, 1.31, 36.46], [-0.07, 0.22, 36.46], [-0.07, 7.93, 34.94], [-1.61, 2.41, 34.93], [-1.62, 1.3, 33.35], [-0.08, 0.23, 33.37], [-0.08, 7.66, 32.11], [-1.6, 2.5, 31.93], [-1.61, 5.5, 48.45], [-0.08, 4.67, 48.69], [-0.08, 3.52, 47.24], [-1.61, 6.86, 47.2], [-1.61, 5.72, 45.63], [-0.08, 4.62, 45.66], [-0.07, 3.52, 44.13], [-1.61, 6.83, 44.12], [-1.61, 5.73, 42.59], [-0.07, 4.62, 42.59], [-0.07, 3.52, 41.06], [-1.61, 6.83, 41.06], [-1.61, 5.73, 39.52], [-0.07, 4.62, 39.52], [-0.07, 3.52, 37.99], [-1.61, 6.83, 37.99], [-1.61, 5.73, 36.46], [-0.07, 4.63, 36.47], [-0.07, 3.51, 34.96], [-1.61, 6.83, 34.94], [-1.61, 5.72, 33.37], [-0.07, 4.66, 33.42], [-0.07, 3.33, 32.16], [-1.62, 6.83, 31.95], [-4.68, 1.09, 48.45], [-3.14, 0.26, 48.69], [-3.14, 7.93, 47.24], [-4.67, 2.45, 47.2], [-4.67, 1.31, 45.63], [-3.14, 0.21, 45.66], [-3.14, 7.94, 44.13], [-4.67, 2.42, 44.12], [-4.67, 1.31, 42.59], [-3.14, 0.21, 42.59], [-3.14, 7.93, 41.06], [-4.67, 2.42, 41.06], [-4.67, 1.31, 39.52], [-3.14, 0.21, 39.52], [-3.14, 7.93, 37.99], [-4.67, 2.42, 37.99], [-4.67, 1.31, 36.45], [-3.14, 0.21, 36.46], [-3.14, 7.94, 34.92], [-4.67, 2.4, 34.92], [-4.67, 1.29, 33.33], [-3.13, 0.21, 33.39], [-3.12, 7.79, 31.93], [-4.67, 2.48, 31.92], [-4.68, 5.5, 48.45], [-3.14, 4.67, 48.69], [-3.14, 3.52, 47.24], [-4.67, 6.86, 47.2], [-4.67, 5.72, 45.63], [-3.14, 4.62, 45.66], [-3.14, 3.52, 44.13], [-4.67, 6.83, 44.12], [-4.67, 5.73, 42.59], [-3.14, 4.62, 42.59], [-3.14, 3.52, 41.06], [-4.67, 6.83, 41.06], [-4.67, 5.73, 39.52], [-3.14, 4.62, 39.52], [-3.14, 3.52, 37.99], [-4.67, 6.83, 37.99], [-4.67, 5.74, 36.45], [-3.14, 4.63, 36.47], [-3.15, 3.52, 34.95], [-4.67, 6.83, 34.93], [-4.68, 5.77, 33.32], [-3.15, 4.66, 33.4], [-3.14, 3.32, 32.15], [-4.68, 6.92, 31.92], [-7.74, 1.09, 48.45], [-6.21, 0.26, 48.69], [-6.21, 7.93, 47.24], [-7.74, 2.45, 47.2], [-7.74, 1.31, 45.63], [-6.21, 0.21, 45.66], [-6.2, 7.94, 44.13], [-7.74, 2.42, 44.12], [-7.74, 1.31, 42.59], [-6.2, 0.21, 42.59], [-6.2, 7.93, 41.06], [-7.74, 2.42, 41.06], [-7.74, 1.31, 39.52], [-6.2, 0.21, 39.52], [-6.2, 7.93, 37.99], [-7.74, 2.42, 37.99], [-7.73, 1.31, 36.45], [-6.2, 0.21, 36.45], [-6.2, 7.94, 34.9], [-7.73, 2.41, 34.93], [-7.73, 1.3, 33.33], [-6.21, 0.22, 33.33], [-6.22, 7.81, 31.85], [-7.74, 2.5, 31.93], [-7.74, 5.5, 48.45], [-6.21, 4.67, 48.69], [-6.21, 3.52, 47.24], [-7.74, 6.86, 47.2], [-7.74, 5.72, 45.63], [-6.21, 4.62, 45.66], [-6.2, 3.52, 44.13], [-7.74, 6.83, 44.12], [-7.74, 5.73, 42.59], [-6.2, 4.62, 42.59], [-6.2, 3.52, 41.06], [-7.74, 6.83, 41.06], [-7.74, 5.73, 39.52], [-6.2, 4.62, 39.52], [-6.2, 3.52, 37.99], [-7.74, 6.83, 37.99], [-7.73, 5.73, 36.46], [-6.2, 4.63, 36.46], [-6.2, 3.51, 34.95], [-7.74, 6.83, 34.94], [-7.73, 5.73, 33.37], [-6.2, 4.66, 33.4], [-6.2, 3.32, 32.15], [-7.73, 6.86, 31.95]], "relaxed_positions_A": [[-4.28, 4.42, 7.31], [-0.27, 4.42, 8.6], [-1.14, 3.19, 8.81], [-1.13, 5.64, 8.81], [-3.87, 4.41, 9.73], [-2.29, 2.67, 10.58], [-2.3, 6.15, 10.59], [-0.62, 1.97, 11.2], [-0.63, 6.86, 11.2], [-1.78, 4.41, 11.25], [-4.08, 8.82, 12.54], [-2.91, 2.4, 12.5], [-2.92, 6.41, 12.51], [-0.0, 1.78, 13.11], [-0.01, 7.05, 13.12], [-4.46, 4.41, 14.11], [-1.58, 0.0, 14.24], [-3.5, 1.22, 15.03], [-3.5, 7.6, 15.03], [-2.66, 0.0, 15.23], [-0.36, 4.41, 15.48], [-1.2, 3.19, 15.68], [-1.2, 5.63, 15.68], [-3.88, 4.41, 16.47], [-2.16, 0.0, 16.6], [-2.32, 2.64, 17.58], [-2.32, 6.18, 17.58], [-0.6, 2.09, 18.17], [-0.6, 6.73, 18.17], [-1.88, 4.41, 18.19], [-4.18, 0.0, 19.45], [-2.9, 2.32, 19.48], [-2.9, 6.5, 19.48], [-0.02, 1.77, 20.06], [-0.02, 7.06, 20.06], [-4.46, 4.41, 21.04], [-1.58, 0.0, 21.17], [-3.5, 1.22, 21.96], [-3.5, 7.6, 21.96], [-2.66, 0.0, 22.16], [-0.36, 4.41, 22.41], [-1.2, 3.19, 22.61], [-1.2, 5.63, 22.61], [-3.88, 4.41, 23.4], [-2.15, -0.0, 23.54], [-2.32, 2.63, 24.51], [-2.28, 6.18, 24.53], [-0.61, 2.08, 25.15], [-0.56, 6.65, 25.19], [-1.87, 4.4, 25.11], [-4.12, 8.82, 26.34], [-2.95, 2.41, 26.41], [-2.89, 6.44, 26.42], [-9.15, 1.69, 27.01], [-0.01, 6.77, 27.12], [-1.4, 0.08, 28.89], [-3.5, 1.27, 28.74], [-3.46, 7.63, 28.76], [-2.8, 0.05, 29.24], [-3.03, 0.12, 30.7], [-8.88, 4.42, 7.31], [-4.87, 4.42, 8.6], [-5.73, 3.19, 8.81], [-5.73, 5.64, 8.81], [-8.47, 4.41, 9.73], [-6.89, 2.67, 10.58], [-6.9, 6.15, 10.59], [-5.22, 1.97, 11.2], [-5.23, 6.86, 11.2], [-6.38, 4.41, 11.25], [-8.68, 8.82, 12.54], [-7.51, 2.4, 12.5], [-7.52, 6.41, 12.51], [-4.6, 1.78, 13.11], [-4.61, 7.05, 13.12], [-9.06, 4.41, 14.11], [-6.17, 0.0, 14.24], [-8.09, 1.22, 15.03], [-8.09, 7.6, 15.03], [-7.26, 0.0, 15.23], [-4.96, 4.41, 15.48], [-5.79, 3.19, 15.68], [-5.79, 5.63, 15.68], [-8.47, 4.41, 16.47], [-6.76, 0.0, 16.6], [-6.91, 2.64, 17.58], [-6.91, 6.18, 17.58], [-5.19, 2.09, 18.17], [-5.19, 6.73, 18.17], [-6.48, 4.41, 18.19], [-8.78, 0.0, 19.45], [-7.49, 2.32, 19.48], [-7.49, 6.5, 19.48], [-4.62, 1.77, 20.06], [-4.62, 7.06, 20.06], [-9.06, 4.41, 21.04], [-6.17, 0.0, 21.17], [-8.09, 1.22, 21.96], [-8.09, 7.6, 21.96], [-7.26, 0.0, 22.16], [-4.96, 4.41, 22.41], [-5.79, 3.19, 22.61], [-5.79, 5.63, 22.61], [-8.47, 4.41, 23.4], [-6.76, -0.0, 23.54], [-6.94, 2.67, 24.52], [-6.91, 6.22, 24.53], [-5.23, 2.03, 25.08], [-5.17, 6.79, 25.08], [-6.43, 4.44, 25.11], [-8.68, 8.86, 26.4], [-7.5, 2.5, 26.46], [-7.41, 6.54, 26.43], [-4.64, 1.74, 26.96], [-4.61, 7.07, 26.97], [-6.05, 8.77, 28.01], [-7.88, 1.11, 28.99], [-7.85, 7.48, 28.98], [-7.08, 8.72, 29.09], [-6.33, 8.74, 30.4], [-1.65, 1.08, 48.51], [-0.11, 0.25, 48.74], [-0.11, 7.93, 47.29], [-1.65, 2.44, 47.26], [-1.64, 1.3, 45.69], [-0.11, 0.2, 45.71], [-0.11, 7.93, 44.18], [-1.64, 2.41, 44.18], [-1.64, 1.31, 42.65], [-0.11, 0.2, 42.65], [-0.11, 7.92, 41.11], [-1.64, 2.41, 41.11], [-1.64, 1.31, 39.58], [-0.11, 0.2, 39.58], [-0.11, 7.92, 38.04], [-1.64, 2.41, 38.04], [-1.65, 1.3, 36.51], [-0.11, 0.21, 36.51], [-0.11, 7.92, 34.99], [-1.65, 2.4, 34.98], [-1.66, 1.3, 33.39], [-0.12, 0.22, 33.4], [-0.13, 7.68, 32.15], [-1.64, 2.49, 31.96], [-1.65, 5.5, 48.51], [-0.11, 4.66, 48.74], [-0.11, 3.52, 47.29], [-1.65, 6.85, 47.26], [-1.64, 5.72, 45.69], [-0.11, 4.61, 45.71], [-0.11, 3.52, 44.18], [-1.64, 6.83, 44.18], [-1.64, 5.72, 42.65], [-0.11, 4.62, 42.65], [-0.11, 3.51, 41.11], [-1.64, 6.82, 41.11], [-1.64, 5.72, 39.58], [-0.11, 4.62, 39.58], [-0.11, 3.51, 38.04], [-1.64, 6.82, 38.04], [-1.65, 5.72, 36.51], [-0.11, 4.62, 36.51], [-0.11, 3.5, 35.0], [-1.65, 6.82, 34.99], [-1.65, 5.72, 33.42], [-0.11, 4.65, 33.47], [-0.11, 3.34, 32.19], [-1.66, 6.82, 31.96], [-4.71, 1.08, 48.51], [-3.18, 0.25, 48.74], [-3.18, 7.93, 47.29], [-4.71, 2.44, 47.26], [-4.71, 1.3, 45.69], [-3.18, 0.2, 45.71], [-3.18, 7.93, 44.18], [-4.71, 2.41, 44.18], [-4.71, 1.31, 42.65], [-3.18, 0.2, 42.65], [-3.18, 7.92, 41.11], [-4.71, 2.41, 41.11], [-4.71, 1.31, 39.58], [-3.18, 0.2, 39.58], [-3.18, 7.92, 38.04], [-4.71, 2.41, 38.04], [-4.71, 1.3, 36.51], [-3.18, 0.2, 36.52], [-3.18, 7.93, 34.98], [-4.71, 2.39, 34.97], [-4.71, 1.29, 33.38], [-3.18, 0.21, 33.43], [-3.16, 7.8, 32.01], [-4.71, 2.49, 31.96], [-4.71, 5.5, 48.51], [-3.18, 4.66, 48.74], [-3.18, 3.52, 47.29], [-4.71, 6.85, 47.26], [-4.71, 5.72, 45.69], [-3.18, 4.61, 45.71], [-3.18, 3.52, 44.18], [-4.71, 6.83, 44.18], [-4.71, 5.72, 42.65], [-3.18, 4.62, 42.65], [-3.18, 3.51, 41.11], [-4.71, 6.82, 41.11], [-4.71, 5.72, 39.58], [-3.18, 4.62, 39.58], [-3.18, 3.51, 38.04], [-4.71, 6.82, 38.04], [-4.71, 5.73, 36.5], [-3.18, 4.62, 36.51], [-3.18, 3.5, 34.99], [-4.71, 6.83, 34.98], [-4.72, 5.75, 33.4], [-3.19, 4.66, 33.45], [-3.18, 3.34, 32.18], [-4.72, 6.88, 31.95], [-7.78, 1.08, 48.51], [-6.25, 0.25, 48.74], [-6.24, 7.93, 47.29], [-7.78, 2.44, 47.26], [-7.78, 1.3, 45.69], [-6.24, 0.2, 45.71], [-6.24, 7.93, 44.18], [-7.78, 2.41, 44.18], [-7.77, 1.31, 42.65], [-6.24, 0.2, 42.65], [-6.24, 7.92, 41.11], [-7.77, 2.41, 41.11], [-7.77, 1.31, 39.58], [-6.24, 0.2, 39.58], [-6.24, 7.92, 38.04], [-7.77, 2.41, 38.04], [-7.77, 1.3, 36.51], [-6.24, 0.2, 36.5], [-6.24, 7.93, 34.95], [-7.77, 2.39, 34.97], [-7.77, 1.29, 33.38], [-6.25, 0.21, 33.38], [-6.26, 7.81, 31.92], [-7.78, 2.49, 31.96], [-7.78, 5.5, 48.51], [-6.25, 4.66, 48.74], [-6.24, 3.52, 47.29], [-7.78, 6.85, 47.26], [-7.78, 5.72, 45.69], [-6.24, 4.61, 45.71], [-6.24, 3.52, 44.18], [-7.78, 6.83, 44.18], [-7.77, 5.72, 42.65], [-6.24, 4.62, 42.65], [-6.24, 3.51, 41.11], [-7.77, 6.82, 41.11], [-7.77, 5.72, 39.58], [-6.24, 4.62, 39.58], [-6.24, 3.51, 38.04], [-7.77, 6.82, 38.04], [-7.77, 5.72, 36.51], [-6.24, 4.62, 36.51], [-6.24, 3.5, 34.99], [-7.77, 6.83, 34.98], [-7.77, 5.73, 33.42], [-6.24, 4.66, 33.45], [-6.24, 3.34, 32.18], [-7.78, 6.84, 31.97]], "largest_force_eV_per_A": 0.109}, "notes_on_the_results": {"warnings": ["The joined cell has next to no gap in r²SCAN, so the offsets depend on how the states there are filled."]}, "run_times": ["structure search with the learned potential PET-MAD and D3 (264 atoms): 825 s on 16 vCPUs (AMD EPYC).", "r²SCAN+rVV10 potentials and edges of a bulk crystal in our DFT code, 2 runs (2 to 20 atoms): 6 to 8 s each on 16 vCPUs (AMD EPYC, Intel Xeon).", "HSE06 band edges of a bulk crystal in our DFT code, 2 runs (2 to 20 atoms): 8 to 12 s each on 16 vCPUs (Intel Xeon).", "r²SCAN+rVV10 relaxation of a slab in our DFT code, 4 runs (120 to 264 atoms): 83 to 3,077 s each on 16 vCPUs (AMD EPYC).", "r²SCAN+rVV10 single point of a slab in our DFT code, 3 runs (120 to 264 atoms): 82 to 424 s each on 16 vCPUs (AMD EPYC, Intel Xeon)."]}